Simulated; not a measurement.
{"property": "nucleation of a metal on a surface: a small cluster, flat against heaped", "metal": "Pt", "atoms": 2, "substrate": "bare tetragonal W₂N(001), of the β-Mo₂N type", "series": ["Pt clusters on bare tetragonal W₂N(001), of the β-Mo₂N type, by the number of atoms", "Clusters of 2 atoms on bare tetragonal W₂N(001), of the β-Mo₂N type, by the metal", "Clusters of 2 Pt atoms, by the substrate"], "slab": "The slab was cut from the bulk crystal, with 4 atomic layers. The lowest 2 are held at the bulk's places. Its cell has 96 atoms. This ordered crystal is a model of the cubic phase, whose N atoms are disordered. So a structure in which the slab's atoms have moved far can count some of that gain as binding.", "method": "Plane-wave PAW DFT, with a dipole correction, a 3×3 k-mesh and 0.15 eV of Gaussian smearing, from which the energies are extrapolated to none. PBEsol (cutoff 510 eV) chose the structures. r²SCAN+rVV10 (570 eV) and RPBE (510 eV) relaxed those again wherever they give a value, with no wider search. All are on r²SCAN+rVV10's lattice. In the DFT code each final energy had a search for lower electronic states with collinear spins, which doesn't try every magnetic order. There is no spin–orbit, zero-point or thermal term, and no vibrations were calculated. The free atom is in each method's lowest state, which needn't be the real atom's.", "search": "The learned potentials PET-MAD-S v1.6.0 and PET-OMat-S v1.0.0 (with D3) and a third one relaxed 366 random, grown and altered starts, and any that split or came within 4.3 Å of its periodic image was dropped. PBEsol at 450 eV on a 2×2 k-mesh shifted off Γ began to relax 10 of their low structures, and went on with 6, of which 2 had the full settings. A potential also chose some of the relaxations' steps, but every structure here ends on DFT's own forces (at most 0.06 eV/Å, or 0.08 in the other relaxed methods).", "definitions": "A cluster is heaped if an atom sits on top of others, or stands over 1.2 Å above one and clearly further from the slab, so an upright one counts. Any other is called flat, and can be tilted, puckered or even three-dimensional. Either may be a saddle. One under which a bond of the slab has parted counts apart, as reacted. Reactions, alloying and defects weren't searched for. But for their difference, the energies are of the lower of flat and heaped, and a positive binding is a gain.", "known_errors": "This method missed our own marks against measurements. In r²SCAN+rVV10, dimers' binding on metals had a median error of 47% (0.09 eV; always guessing the measured median gives 34%), too strong in 6 of 14, with the right sign in 10 of 11 changes over 0.1 eV. Lone atoms' binding, nearly all on metals, had a median error of 26% (0.53 eV; always guessing the measured median gives 15%), too strong in 21 of 26, with the right sign in 48 of 62 changes over 0.1 eV. Whether the flat cluster of six is the lower gave the observed wetting in 50 of 59 pairs, and wrongly said 'wets' in 9 and 'does not wet' in 0, while guessing that metals alone are wetted gets 50. No nitride, silica or passivated face was among these. A search of twice the effort from another seed, on 25 random pairs of this sort, ended over 0.1 eV lower for 8 of 129 structures and as much higher for 1 (by at most 1.2 eV, or 11% of that one's binding against free atoms). It found 6 forms that the first hadn't, and missed 3. With a denser mesh (and a metal one layer thicker) or a wider sheet, the binding per atom of 12 clusters of four against free atoms moved by at most 0.09 eV (2%). Heaped less flat moved by at most 0.11 eV (10% of its mean size), but for one case whose new search missed the lowest heap, by 2.0 eV.", "doubts": ["Some of these results are doubtful; see the notes after them."], "energies_eV": {"binding per atom, against lone adatoms": {"PBEsol": -0.66, "r²SCAN+rVV10": -0.67}, "binding of the last atom, against a lone adatom": {"PBEsol": -1.33, "r²SCAN+rVV10": -1.33}, "energy per atom over the bulk metal": {"PBEsol": 0.24, "r²SCAN+rVV10": 0.19}, "binding per atom, against free atoms": {"PBEsol": 6.18, "r²SCAN+rVV10": 5.92}}, "agreement_on_the_sign": {"binding per atom, against lone adatoms": "all 2 methods agree"}, "changes_of_form": ["In RPBE the flat cluster fell apart."], "forms_not_found": {"heaped": "Of the heaped structures that PBEsol followed, 2 became flat and 1 fell apart."}, "reacted_over_the_lowest_intact_in_PBEsol_eV": -1.39, "structures_in_PBEsol": {"surface_cell_ang": [[12.1, 0.0], [0.0, 12.1]], "flat": {"shape": "a line", "raised_atoms": 0, "distances_between_neighbours_ang": [2.88], "each_atom's_nearest_in_the_slab_ang": ["N 2.01", "W 2.60, W 2.63, W 2.73, W 2.90"], "heights_over_the_clean_slab's_highest_atom_but_H_ang": [1.42, 1.43], "largest_move_of_a_slab_atom_but_H_ang": 0.66, "bader_charge_e": -1.21, "atoms'_Hirshfeld_moments_muB": [0.0, 0.0], "moment_of_the_cell_muB": 0.0, "work_function_eV": 4.25, "binding_within_the_cluster_lifted_off_and_frozen_eV": 2.57, "binding_of_that_frozen_cluster_to_the_slab_eV": 9.79, "distance_to_its_periodic_image_ang": 9.4, "atoms_from_its_middle_ang": ["Pt 1.39 0.38 0.00", "Pt -1.39 -0.38 0.00"], "nearest_slab_atoms_ang": ["N 1.42 -1.11 -1.35", "W 3.09 1.29 -1.61", "W -0.28 1.23 -1.71", "W -0.30 -2.12 -1.64", "W -3.10 0.95 -1.66", "W -3.10 -1.94 -1.74"]}, "reacted": {"shape": "a line", "distances_between_neighbours_ang": [2.64], "each_atom's_nearest_in_the_slab_ang": ["N 2.02", "W 2.63, W 2.67, W 2.67, W 2.78"], "heights_over_the_clean_slab's_highest_atom_but_H_ang": [1.13, 1.38], "slab_bonds_parted": {"N–W": 3}, "largest_move_of_a_slab_atom_but_H_ang": 2.02, "bader_charge_e": -1.27, "atoms'_Hirshfeld_moments_muB": [0.0, 0.0], "moment_of_the_cell_muB": 0.0, "work_function_eV": 4.37, "distance_to_its_periodic_image_ang": 9.5, "atoms_from_its_middle_ang": ["Pt -1.31 0.00 -0.13", "Pt 1.31 0.00 0.13"], "nearest_slab_atoms_ang": ["N -3.34 0.02 -0.19", "W 0.01 -1.59 -1.58", "W 0.09 1.71 -1.46", "W 2.92 -1.40 -1.49", "W 2.92 1.49 -1.59", "W -3.29 1.45 -1.50", "W -3.34 -1.50 -1.43", "W -1.65 0.00 -3.39"]}}, "lone_adatom": {"binding_against_the_free_atom_eV": {"PBEsol": 6.84, "r²SCAN+rVV10": 6.59, "RPBE": 5.54}, "in_PBEsol": {"each_atom's_nearest_in_the_slab_ang": ["W 2.67, W 2.67, W 2.74, W 2.75"], "heights_over_the_clean_slab's_highest_atom_but_H_ang": [1.45], "largest_move_of_a_slab_atom_but_H_ang": 0.07, "bader_charge_e": -0.78, "atoms'_Hirshfeld_moments_muB": [0.0], "moment_of_the_cell_muB": 0.0, "work_function_eV": 4.15}}, "free_atom's_unpaired_electrons": {"PBEsol": 2.0, "r²SCAN+rVV10": 2.0, "RPBE": 2.0}, "bulk_metal_cohesive_energy_eV": {"PBEsol": 6.41, "r²SCAN+rVV10": 6.11, "RPBE": 4.83}, "clean_slab_in_PBEsol": {"work_function_eV": 4.0}, "notes_on_the_results": {"doubts": ["With 2 Pt a reacted structure lies lower in PBEsol, so the intact ones that the energies use are only metastable.", "The program questioned the state or energy of the free atom in PBEsol (fractionally_occupied_shell).", "The clean slab is magnetic in r²SCAN+rVV10, which may be an artefact, and the energies there include whatever of that magnetism the metal quenches."]}, "run_times": ["relaxations with a learned potential, and not DFT, 5 runs (97 to 98 atoms): 1 to 15 s each on one shared H100.", "search for a cluster's structures on the learned potential PET-MAD-S v1.6.0, 2 runs (97 to 98 atoms): 304 to 582 s each on 8 vCPUs (AMD EPYC, Intel Xeon).", "search for a cluster's structures on the learned potential PET-OMat-S v1.0.0, 2 runs (97 to 98 atoms): 147 to 518 s each on 8 vCPUs (AMD EPYC, Intel Xeon).", "PBEsol points of a first look at a cluster, in the DFT code, 3 runs (97 to 98 atoms): 89 to 417 s each on 8 vCPUs (AMD EPYC, AMD EPYC 9755, Intel Xeon).", "PBEsol points of a first look at a cluster (first steps chosen on PET-MAD-S v1.6.0, corrected to them), in the DFT code, 4 runs (97 to 98 atoms): 111 to 283 s each on 8 vCPUs (AMD EPYC, AMD EPYC 9755, Intel Xeon).", "PBEsol points of a first look at a cluster (first steps chosen on PET-OMat-S v1.0.0, corrected to them), in the DFT code, 6 runs (97 to 98 atoms): 87 to 257 s each on 8 vCPUs (AMD EPYC, AMD EPYC 9755, Intel Xeon).", "PBEsol points that relax a cluster (first steps chosen on PET-OMat-S v1.0.0, corrected to them), in the DFT code, 2 runs (98 atoms): 299 to 401 s each on 8 vCPUs (AMD EPYC).", "PBEsol points that relax a cluster (first steps chosen on PET-MAD-S v1.6.0, corrected to them), in the DFT code, 4 runs (97 to 98 atoms): 142 to 439 s each on 8 vCPUs (AMD EPYC, Intel Xeon).", "PBEsol points that relax a cluster, with the search for lower states (first steps chosen on PET-OMat-S v1.0.0, corrected to them), in the DFT code (98 atoms): 576 s on 32 vCPUs (Intel Xeon).", "PBEsol points that relax a cluster, with the search for lower states (first steps chosen on PET-MAD-S v1.6.0, corrected to them), in the DFT code, 2 runs (97 to 98 atoms): 360 to 431 s each on 32 vCPUs (AMD EPYC).", "r²SCAN+rVV10 points that relax a cluster, with the search for lower states (first steps chosen on PET-OMat-S v1.0.0, corrected to them), in the DFT code (98 atoms): 3,054 s on 32 vCPUs (AMD EPYC).", "RPBE points that relax a cluster, with the search for lower states (first steps chosen on PET-OMat-S v1.0.0, corrected to them), in the DFT code (98 atoms): 3,499 s on 32 vCPUs (Intel Xeon).", "PBEsol single points of a cluster lifted off its slab, with the search for lower states, in the DFT code (2 atoms): 52 s on 8 vCPUs (AMD EPYC).", "r²SCAN+rVV10 relaxation of a clean slab (96 atoms): 3,989 s on 16 vCPUs (AMD EPYC).", "PBEsol relaxation of a clean slab, 2 runs (96 atoms): 215 to 788 s each on 16 vCPUs (AMD EPYC).", "test of whether clusters break a slab's bonds, on the learned potential PET-MAD-S v1.6.0 (100 atoms): 268 s on 4 vCPUs (AMD EPYC).", "test of whether clusters break a slab's bonds, on the learned potential PET-OMat-S v1.0.0 (100 atoms): 224 s on 4 vCPUs (AMD EPYC).", "drawing of a cluster's random starts, 14 runs (97 to 102 atoms): 1 to 3 s each on 4 vCPUs (AMD EPYC, Intel Xeon).", "r²SCAN+rVV10 points that relax a cluster, with the search for lower states (first steps chosen on PET-MAD-S v1.6.0, corrected to them), in the DFT code (97 atoms): 3,918 s on 32 vCPUs (AMD EPYC).", "RPBE relaxation of a clean slab, 2 runs (96 atoms): 201 to 962 s each on 16 vCPUs (AMD EPYC).", "RPBE points that relax a cluster, with the search for lower states (first steps chosen on PET-MAD-S v1.6.0, corrected to them), in the DFT code (97 atoms): 821 s on 32 vCPUs (Intel Xeon).", "PBEsol single point of a clean slab, with the search for lower states, in the DFT code (96 atoms): 452 s on 16 vCPUs (AMD EPYC).", "PBEsol states of a free atom in the DFT code (1 atoms): 22 s on 8 vCPUs (AMD EPYC).", "PBEsol relaxation of a bulk metal in the DFT code (1 atoms): 7 s on 8 vCPUs (AMD EPYC).", "single point of the clean slab, with no result as it ran out of memory: 2,868 s on 16 vCPUs (AMD EPYC).", "r²SCAN+rVV10 single point of a clean slab, with the search for lower states, in the DFT code (96 atoms): 2,539 s on 32 vCPUs (Intel Xeon).", "r²SCAN+rVV10 states of a free atom in the DFT code (1 atoms): 323 s on 8 vCPUs (AMD EPYC).", "r²SCAN+rVV10 relaxation of a bulk metal in the DFT code (1 atoms): 10 s on 8 vCPUs (AMD EPYC).", "RPBE single point of a clean slab, with the search for lower states, in the DFT code (96 atoms): 807 s on 16 vCPUs (AMD EPYC).", "RPBE states of a free atom in the DFT code (1 atoms): 31 s on 8 vCPUs (AMD EPYC).", "RPBE relaxation of a bulk metal in the DFT code (1 atoms): 9 s on 8 vCPUs (AMD EPYC)."]}